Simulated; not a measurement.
{"material": "Im-3m Na(110) on P2₁ HfZrO₄(001) [ferroelectric hafnia (100)]", "family": "metals on semiconductors and insulators", "design": {"substrate": "HfZrO4 P2_1", "film": "Na", "fit": 1}, "method": "One abrupt interface between two stoichiometric slabs in vacuum, at 0 K, with the film strained to the substrate. Indices are on the axes of each space group's standard setting. Each crystal was relaxed beforehand in r²SCAN+rVV10 in VASP. The learned potential PET-MAD ranked its faces and endings, and with D3 chose the arrangement, and but for magnetic metals and some other magnets set the film's thinning and inner displacements and each slab's far face, which DFT holds as they are. r²SCAN+rVV10 in our DFT code (PAW, 480 eV, dipole correction) relaxed up to 6 Å on each side of the interface, and the same atoms of each slab alone, for up to three pairs of endings. The values are those of the pair with the highest work of separation less the cost of its two cuts, which is the potential's less what the bare slabs gain in DFT. Band edges are those of the unstrained bulk crystals in HSE06, plus any spin–orbit shift from r²SCAN in VASP, lined up by the atoms' potentials in each slab's middle, and followed to the interface along any field there.", "check_against_measurements": {"summary": "The barriers were compared with published measurements on 249 pairs, whatever face was measured and with a pair's two barriers related by its measured gap, and were 0.45 eV off for electrons and 0.53 for holes (root mean square), with the largest misses on wide gaps. Their differences between two substrates under one metal beat predicting none, though for electrons only narrowly without the gaps of over 5 eV, but those between two metals on one substrate didn't: they were 0.44 eV off against 0.38, though 70% of those measured at 0.2 eV or more had the right sign. The works were compared with those of 62 pairs, mostly from liquid drops on ceramics or glass and then raised by 28% (the median by which the solid metals' calculated surface energies exceed their liquids' measured surface tensions), and were 0.76 J/m² too high on average, most of all on nitrides, SiC and diamond, and their differences were worse than predicting none (1.04 against 0.54 J/m²). The dipole is unchecked. Where two metals' barriers were calculated to differ by 0.65 eV or more, the measured difference was typically a third of that, so a ranking of metals is the calculation's, and may not hold in real contacts. The 25 electron barriers that were calculated at 0.6 eV or less, with 1.5 eV or more for holes, were 0.5 eV too low on average. About a fifth of the library was added after this comparison: most of its magnets, ordered alloys and semimetals, every crystal of over 24 atoms, and those with Pr, Nd or a noble gas. Eleven electron barriers with those metals, seven of them Cr's, were then 0.77 eV off, or 0.43 without Cr on BN, which was 2.2 eV too low. Three more were stopped unfinished.", "properties": {"electron barrier": {"bar": "missed, with an error in a change of substrate of 0.63 eV, against a bar of 0.40 and 1.31 for predicting no change", "least_change_taken_as_resolved": "0.65 eV"}, "hole barrier": {"bar": "missed, with an error in a change of substrate of 0.80 eV, against a bar of 0.40 and 1.71 for predicting no change", "least_change_taken_as_resolved": "0.8 eV"}}, "failed": {"a barrier's change between two metals on one substrate": "an error of 0.44 eV, against a bar of 0.40 and 0.38 for predicting no change", "work of separation": "an error in a change of 1.04 J/m², against a bar of 0.45 and 0.54 for predicting no change"}}, "known_limit": "Against measurements of liquid metals on crystals with a gap, this method's works of separation did worse than predicting no change. They are those of ideal, clean faces, and can be many times the measured ones, above all on diamond, SiC and nitrides.", "warnings": ["Under this face, HfZrO₄'s ordered cell has planes with unlike shares of Hf and Zr, where a random alloy's are alike. So its bare levels and the values belong to this ordering and ending, and needn't be the alloy's.", "HfZrO₄ is a small ordered cell, which stands for a crystal whose mixed atoms are usually disordered. Its gap and band edges may differ from a random one's by a few tenths of an eV.", "Nothing tests how far the two crystals would react in time, or whether this interface could be grown. Other faces, endings or oxygen contents can give very different values."], "caution": "Some of these results are doubtful; see the notes after them.", "substrate": {"formula": "HfZrO4", "space_group": "P2_1", "lattice_lengths_A": [5.039, 5.06, 5.247], "face": "(001)", "cells_in_the_ending": 1, "outer_planes_before_relaxing": "O, O at 0.5 Å, Zr at 1.1 Å, Zr at 1.4 Å (the cut goes through a plane of O₂, and leaves it partly filled, with O)", "on_the_relaxed_bare_face": "each element's outermost atom lies at a depth of 0.0 Å for O, 1.0 Å for Zr and 3.5 Å for Hf", "hse06_gap_eV": 5.72, "r2scan_rvv10_gap_without_spin_orbit_coupling_eV": 4.6, "spin_orbit_coupling_included": true, "bare_ionisation_energy_eV": 8.58, "bare_electron_affinity_eV": 2.86}, "film": {"formula": "Na", "space_group": "Im-3m", "lattice_lengths_A": [4.183, 4.183, 4.183], "face": "(110)", "cells_in_the_ending": 1, "outer_planes_before_relaxing": "Na, Na at 3.0 Å", "note": "The lattice lengths are the unstrained crystal's, and the bare levels the strained film's.", "bare_work_function_eV": 2.9}, "fit": "6 cells of Na(110) on 3 of HfZrO₄(001), with [1-1-1] along [110], in 76.5 Å² and 168 atoms; the film is strained by +4.5% and −1.5% in the plane and −1.4% along its normal", "values": {"electron_barrier_eV": 1.03, "hole_barrier_eV": 4.69, "work_of_separation_J_per_m2": 0.89, "shortest_distance_across_A": 2.32, "interface_dipole_eV": -0.98}, "standard_errors": {"work_of_separation_J_per_m2": 0.03, "electron_barrier_eV": 0.17, "hole_barrier_eV": 0.17, "interface_dipole_eV": 0.08, "shortest_distance_across_A": 0.04}, "definitions": {"electron_barrier_eV": "The substrate's conduction edge less the Fermi level.", "hole_barrier_eV": "The Fermi level less the substrate's valence edge.", "work_of_separation_J_per_m2": "The energy to part the interface into two relaxed slabs, with the film still strained.", "shortest_distance_across_A": "The shortest distance between an atom of the substrate and one of the film.", "interface_dipole_eV": "How far joining raises the film's levels against the substrate's, from where a common vacuum level puts them.", "standard_errors": "Rough allowances for tied endings, a field in a slab, charge in r²SCAN's bands or a semimetal's gap on the k-mesh. They aren't statistical, and leave out the method's own error."}, "search": ["the learned potential PET-MAD, with D3's dispersion, relaxed 32 placings of 2 pairs of endings, and has a work of separation of 1.16 J/m² for this one", "HfZrO₄ ends, before relaxing and in one cell of its face, in O, O at 0.5 Å, Zr at 1.1 Å, Zr at 1.4 Å (the cut goes through a plane of O₂, and leaves it partly filled, with O)", "HfZrO₄'s indices are on its ordered cell's axes, and its (001) is the (100) face of its parent ferroelectric hafnia"], "other_endings": ["in the same DFT with HfZrO₄ ending in O, O at 0.5 Å, Hf at 1.0 Å, Hf at 1.4 Å (the cut goes through a plane of O₂, and leaves it partly filled, with O), which ranks 0.07 J/m² behind: electron barrier 0.70 eV, hole barrier 5.02 eV, dipole −0.81 eV and work of separation 0.82 J/m², with a bare ionisation energy of 8.74 eV for HfZrO₄ and Na–O nearest across (its joined cell's furthest atom, of Na, moved 0.74 Å)", "another pair of endings ties with the first, in this ranking or in the potential's alone, so its values could have come first"], "bonding": "shortest distance across 2.32 Å (Na–O, the film's atom first); contacts within 1.17 times their covalent radii and 0.7 Å of both atoms' shortest: Na–O 15.7 per nm² at 2.32–2.48 Å", "structure": {"cell_A": [[5.039, 5.06, 0.0], [-10.079, 5.06, 0.0], [0.0, 0.0, 44.8]], "symbols": "O O Hf Hf O O O O Zr Zr O O O O Hf Hf O O O O Zr Zr O O O O Hf Hf O O O O Zr Zr O O O O Hf Hf O O O O Zr Zr O O O O Hf Hf O O O O Zr Zr O O O O Hf Hf O O O O Zr Zr O O O O Hf Hf O O O O Zr Zr O O O O Hf Hf O O O O Zr Zr O O O O Hf Hf O O O O Zr Zr O O O O Hf Hf O O O O Zr Zr O O O O Hf Hf O O O O Zr Zr O O O O Hf Hf O O O O Zr Zr O O Na Na Na Na Na Na Na Na Na Na Na Na Na Na Na Na Na Na Na Na Na Na Na Na", "substrate_atoms": 144, "positions_from_the_learned_potential_A": [[0.01, 6.28, 7.02], [-7.59, 3.9, 7.21], [-3.83, 7.56, 7.95], [-6.27, 5.09, 8.14], [-2.33, 6.63, 8.82], [-4.94, 8.83, 9.06], [-4.94, 6.31, 9.61], [-7.3, 4.21, 9.95], [-1.21, 7.57, 10.56], [-8.89, 5.07, 10.86], [-2.87, 6.83, 11.45], [-5.22, 3.79, 11.88], [-0.2, 6.32, 12.18], [-7.91, 4.34, 12.66], [-3.88, 7.58, 13.18], [-6.21, 5.05, 13.52], [-2.18, 6.87, 14.04], [-4.84, 8.84, 14.57], [-4.85, 6.31, 14.74], [-7.18, 4.36, 15.28], [-1.18, 7.57, 15.81], [-8.9, 5.04, 16.14], [-2.9, 6.89, 16.67], [-5.24, 3.78, 17.21], [-0.21, 6.31, 17.38], [-7.91, 4.34, 17.91], [-3.88, 7.58, 18.43], [-6.21, 5.05, 18.77], [-2.18, 6.87, 19.29], [-4.84, 8.84, 19.81], [-4.85, 6.31, 19.98], [-7.18, 4.36, 20.53], [-1.18, 7.57, 21.06], [-8.9, 5.04, 21.39], [-2.9, 6.89, 21.92], [-5.21, 3.79, 22.46], [-0.21, 6.32, 22.7], [-7.86, 4.28, 23.18], [-3.84, 7.59, 23.68], [-6.21, 5.04, 24.01], [-2.31, 6.69, 24.71], [-4.87, 8.86, 25.0], [-4.93, 6.36, 25.39], [-7.22, 4.16, 25.84], [-1.1, 7.6, 26.41], [-8.81, 5.07, 26.52], [-2.56, 6.51, 27.45], [-4.91, 3.92, 27.59], [-5.03, 6.28, 7.02], [2.49, 3.9, 7.21], [1.21, 2.5, 7.95], [3.81, 5.09, 8.14], [-7.37, 6.63, 8.82], [0.1, 3.77, 9.06], [0.1, 1.25, 9.61], [2.78, 4.21, 9.95], [-6.25, 7.57, 10.56], [1.19, 5.07, 10.86], [-7.91, 6.83, 11.45], [-5.22, 8.85, 11.88], [-5.24, 6.32, 12.18], [2.17, 4.34, 12.66], [1.16, 2.52, 13.18], [3.87, 5.05, 13.52], [-7.22, 6.87, 14.04], [0.2, 3.78, 14.57], [0.19, 1.25, 14.74], [2.89, 4.36, 15.28], [-6.22, 7.57, 15.81], [1.18, 5.04, 16.14], [-7.94, 6.89, 16.67], [-5.24, 8.84, 17.21], [-5.25, 6.31, 17.38], [2.17, 4.34, 17.91], [1.16, 2.52, 18.43], [3.87, 5.05, 18.77], [-7.22, 6.87, 19.29], [0.2, 3.78, 19.81], [0.19, 1.25, 19.98], [2.9, 4.36, 20.53], [-6.22, 7.57, 21.06], [1.18, 5.04, 21.39], [-7.94, 6.89, 21.92], [-5.21, 8.85, 22.46], [-5.24, 6.32, 22.72], [2.22, 4.28, 23.17], [1.19, 2.53, 23.67], [3.87, 5.05, 24.0], [-7.34, 6.72, 24.69], [0.18, 3.8, 25.0], [0.15, 1.26, 25.4], [2.83, 4.2, 25.84], [-6.23, 7.65, 26.37], [1.17, 5.08, 26.58], [-7.53, 6.48, 27.46], [-4.94, 8.86, 27.6], [0.01, 1.22, 7.02], [-2.55, 3.9, 7.21], [-3.83, 2.5, 7.95], [-1.23, 5.09, 8.14], [-2.33, 1.57, 8.82], [-4.94, 3.77, 9.06], [0.1, 6.31, 9.61], [-2.26, 4.21, 9.95], [-1.21, 2.51, 10.56], [-3.85, 5.07, 10.86], [-2.87, 1.77, 11.45], [-0.18, 3.79, 11.88], [-0.2, 1.26, 12.18], [-2.87, 4.34, 12.66], [-3.88, 2.52, 13.18], [-1.17, 5.05, 13.52], [-2.18, 1.8, 14.04], [-4.84, 3.78, 14.57], [0.19, 6.31, 14.74], [-2.15, 4.36, 15.28], [-1.18, 2.51, 15.81], [-3.86, 5.04, 16.14], [-2.9, 1.83, 16.67], [-0.2, 3.78, 17.21], [-0.21, 1.25, 17.38], [-2.87, 4.34, 17.91], [-3.88, 2.52, 18.43], [-1.17, 5.05, 18.77], [-2.18, 1.8, 19.29], [-4.84, 3.78, 19.81], [0.19, 6.31, 19.98], [-2.14, 4.36, 20.53], [-1.18, 2.51, 21.06], [-3.86, 5.04, 21.39], [-2.9, 1.83, 21.92], [-0.17, 3.79, 22.46], [-0.2, 1.26, 22.71], [-2.82, 4.28, 23.17], [-3.85, 2.53, 23.67], [-1.16, 5.04, 24.0], [-2.27, 1.68, 24.65], [-4.86, 3.8, 25.0], [0.15, 6.33, 25.35], [-2.19, 4.17, 25.81], [-1.18, 2.53, 26.36], [-3.76, 5.13, 26.48], [-2.44, 1.39, 27.45], [0.07, 3.69, 27.59], [-2.09, 1.74, 37.78], [-4.19, 2.15, 34.86], [-1.69, 2.1, 31.97], [-3.82, 2.48, 29.05], [0.43, 4.27, 37.78], [-1.67, 4.68, 34.86], [0.81, 4.65, 31.96], [-1.21, 5.16, 29.0], [-7.97, 5.95, 37.78], [0.01, 1.31, 34.86], [-8.38, 5.49, 31.95], [1.3, 2.52, 29.13], [-1.25, 7.64, 37.78], [-3.35, 8.06, 34.86], [-1.24, 7.62, 31.93], [-3.68, 7.65, 29.12], [-5.45, 8.48, 37.78], [2.53, 3.84, 34.86], [-5.88, 8.05, 31.96], [3.79, 5.13, 29.04], [-3.77, 5.11, 37.78], [-5.87, 5.53, 34.86], [-3.75, 5.09, 31.93], [-6.22, 5.18, 29.05]], "relaxed_positions_A": [[0.01, 6.28, 7.02], [-7.59, 3.9, 7.21], [-3.83, 7.56, 7.95], [-6.27, 5.09, 8.14], [-2.33, 6.63, 8.82], [-4.94, 8.83, 9.06], [-4.94, 6.31, 9.61], [-7.3, 4.21, 9.95], [-1.21, 7.57, 10.56], [-8.89, 5.07, 10.86], [-2.87, 6.83, 11.45], [-5.22, 3.79, 11.88], [-0.2, 6.32, 12.18], [-7.91, 4.34, 12.66], [-3.88, 7.58, 13.18], [-6.21, 5.05, 13.52], [-2.18, 6.87, 14.04], [-4.84, 8.84, 14.57], [-4.85, 6.31, 14.74], [-7.18, 4.36, 15.28], [-1.18, 7.57, 15.81], [-8.9, 5.04, 16.14], [-2.9, 6.89, 16.67], [-5.24, 3.78, 17.21], [-0.21, 6.31, 17.38], [-7.91, 4.34, 17.91], [-3.88, 7.58, 18.43], [-6.21, 5.05, 18.77], [-2.18, 6.87, 19.29], [-4.84, 8.84, 19.81], [-4.85, 6.31, 19.98], [-7.18, 4.36, 20.53], [-1.18, 7.57, 21.06], [-8.9, 5.04, 21.39], [-2.9, 6.89, 21.92], [-5.22, 3.79, 22.41], [-0.21, 6.31, 22.68], [-7.87, 4.29, 23.15], [-3.87, 7.59, 23.7], [-6.24, 5.05, 24.04], [-2.31, 6.71, 24.68], [-4.87, 8.89, 24.96], [-4.92, 6.37, 25.33], [-7.23, 4.23, 25.83], [-1.07, 7.66, 26.43], [-8.87, 5.1, 26.58], [-2.57, 6.57, 27.44], [-4.9, 4.0, 27.57], [-5.03, 6.28, 7.02], [2.49, 3.9, 7.21], [1.21, 2.5, 7.95], [3.81, 5.09, 8.14], [-7.37, 6.63, 8.82], [0.1, 3.77, 9.06], [0.1, 1.25, 9.61], [2.78, 4.21, 9.95], [-6.25, 7.57, 10.56], [1.19, 5.07, 10.86], [-7.91, 6.83, 11.45], [-5.22, 8.85, 11.88], [-5.24, 6.32, 12.18], [2.17, 4.34, 12.66], [1.16, 2.52, 13.18], [3.87, 5.05, 13.52], [-7.22, 6.87, 14.04], [0.2, 3.78, 14.57], [0.19, 1.25, 14.74], [2.89, 4.36, 15.28], [-6.22, 7.57, 15.81], [1.18, 5.04, 16.14], [-7.94, 6.89, 16.67], [-5.24, 8.84, 17.21], [-5.25, 6.31, 17.38], [2.17, 4.34, 17.91], [1.16, 2.52, 18.43], [3.87, 5.05, 18.77], [-7.22, 6.87, 19.29], [0.2, 3.78, 19.81], [0.19, 1.25, 19.98], [2.9, 4.36, 20.53], [-6.22, 7.57, 21.06], [1.18, 5.04, 21.39], [-7.94, 6.89, 21.92], [-5.22, 8.85, 22.41], [-5.24, 6.31, 22.68], [2.2, 4.3, 23.14], [1.16, 2.53, 23.69], [3.84, 5.06, 24.02], [-7.31, 6.78, 24.61], [0.19, 3.82, 24.97], [0.17, 1.28, 25.32], [2.84, 4.25, 25.81], [-6.23, 7.67, 26.36], [1.17, 5.16, 26.58], [-7.47, 6.49, 27.43], [-4.95, 8.76, 27.57], [0.01, 1.22, 7.02], [-2.55, 3.9, 7.21], [-3.83, 2.5, 7.95], [-1.23, 5.09, 8.14], [-2.33, 1.57, 8.82], [-4.94, 3.77, 9.06], [0.1, 6.31, 9.61], [-2.26, 4.21, 9.95], [-1.21, 2.51, 10.56], [-3.85, 5.07, 10.86], [-2.87, 1.77, 11.45], [-0.18, 3.79, 11.88], [-0.2, 1.26, 12.18], [-2.87, 4.34, 12.66], [-3.88, 2.52, 13.18], [-1.17, 5.05, 13.52], [-2.18, 1.8, 14.04], [-4.84, 3.78, 14.57], [0.19, 6.31, 14.74], [-2.15, 4.36, 15.28], [-1.18, 2.51, 15.81], [-3.86, 5.04, 16.14], [-2.9, 1.83, 16.67], [-0.2, 3.78, 17.21], [-0.21, 1.25, 17.38], [-2.87, 4.34, 17.91], [-3.88, 2.52, 18.43], [-1.17, 5.05, 18.77], [-2.18, 1.8, 19.29], [-4.84, 3.78, 19.81], [0.19, 6.31, 19.98], [-2.14, 4.36, 20.53], [-1.18, 2.51, 21.06], [-3.86, 5.04, 21.39], [-2.9, 1.83, 21.92], [-0.19, 3.79, 22.42], [-0.21, 1.25, 22.67], [-2.84, 4.3, 23.15], [-3.86, 2.53, 23.69], [-1.18, 5.04, 24.02], [-2.26, 1.71, 24.63], [-4.86, 3.81, 24.96], [0.13, 6.36, 25.3], [-2.16, 4.2, 25.81], [-1.1, 2.52, 26.42], [-3.72, 5.19, 26.48], [-2.5, 1.44, 27.43], [0.07, 3.82, 27.6], [-2.08, 1.73, 37.9], [-4.18, 2.15, 34.98], [-1.74, 2.06, 32.02], [-3.81, 2.54, 29.06], [0.44, 4.26, 37.9], [-1.66, 4.68, 34.98], [0.79, 4.61, 31.99], [-1.22, 5.22, 29.03], [-7.96, 5.95, 37.9], [0.02, 1.31, 34.98], [-8.34, 5.55, 32.0], [1.26, 2.49, 29.08], [-1.24, 7.64, 37.9], [-3.34, 8.06, 34.98], [-1.21, 7.65, 31.98], [-3.67, 7.7, 29.19], [-5.44, 8.48, 37.9], [2.54, 3.84, 34.98], [-5.85, 8.12, 32.0], [3.84, 5.18, 29.03], [-3.76, 5.11, 37.9], [-5.86, 5.53, 34.98], [-3.73, 5.11, 31.98], [-6.22, 5.22, 29.09]], "largest_force_eV_per_A": 0.071}, "notes_on_the_results": {"warnings": ["HfZrO₄'s bare levels, and so the dipole, are those of its partly filled plane, and may be far from a real surface's. So may the line-up, where the crystals hardly bond.", "The joined cell has rearranged, moving an atom of Na in Na by 1.9 Å, and another search could end elsewhere.", "In the joined cell, through much of the slab of Na, some distances between neighbours have changed by about 0.3 Å beyond any strain, so it may no longer have the structure that is named."]}, "run_times": ["structure search with the learned potential PET-MAD and D3 (168 atoms): 298 s on 16 vCPUs (Intel Xeon).", "r²SCAN+rVV10 potentials and edges of a bulk crystal in our DFT code (12 atoms): 9 s on 16 vCPUs (AMD EPYC).", "HSE06 band edges of a bulk crystal in our DFT code (12 atoms): 15 s on 16 vCPUs (Intel Xeon).", "r²SCAN+rVV10 relaxation of a slab in our DFT code, 5 runs (24 to 168 atoms): 30 to 1,310 s each on 16 vCPUs (Intel Xeon).", "r²SCAN+rVV10 single point of a slab in our DFT code, 2 runs (168 atoms): 444 to 462 s each on 60 vCPUs (Intel Xeon).", "r²SCAN+rVV10 single point of a slab in our DFT code, 3 runs (24 to 144 atoms): 34 to 316 s each on 16 vCPUs (AMD EPYC, Intel Xeon)."]}